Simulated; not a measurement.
{"reaction": "WBr4F + HF → WBr3F2 + HBr", "what": "Protolysis in the gas: the F of HF takes the place of Br on W, and that leaves with its H.", "about": "One reaction of two uncharged molecules in the gas. The first is a precursor for atomic layer or chemical vapour deposition, a fragment of one or the product of its earlier exchanges, and the other a co-reactant, etchant, by-product or radical that it may meet. Such reactions run where doses overlap, and are only analogues of those on a surface. The reaction was listed by rule, so the same pair may react faster in another way, and its molecules may never have been made. Each is taken as a monomer, though some, such as BH3 and many of Al's, dimerise. Formulas show which atoms are joined, and no multiple bonds.", "method": {"program": "PySCF 2.15.1, in Gaussian basis sets with density fitting. Elements beyond Kr have scalar-relativistic core potentials, and lighter ones no relativity.", "search": "The learned potential OrbMol-v2 searched each molecule's shapes, conformers and spins. It sought the path from random guesses with the bonds half made, and by drawing the free molecules together, and followed each saddle down on both sides. Isomers of one complex are taken to interconvert freely.", "structures": "The lowest few forms of each molecule and the lowest path's saddles were relaxed in ωB97X-D3(BJ), in def2-TZVP with def2-SVP on C and H. So were that path's intermediates, and the reactants' complex and the deepest one where the potential binds them by over 34 kJ/mol, in one whole spin. That functional also gave the harmonic vibrations (by finite differences), the dipoles, the Mayer bond orders and the Hirshfeld charges, whose free atoms are spherical, spin-restricted Hartree–Fock ones.", "energies": "Single points on those structures in def2-TZVPD, with no counterpoise correction. ωB97M-V is the main method, and each molecule has the spin that is lowest in it. Open shells are unrestricted, and so is a singlet saddle, pair's complex or molecule with a partly filled d shell, where ωB97X-D3(BJ) finds that lower. Those states were tested for stability only in that functional, from which the others start. The d⁰ molecules of Cr, Ru and Os were tested too, unless a doubt says otherwise, but are taken as open shells only where all four functionals prefer that by 8 kJ/mol or more, since exact exchange favours it. Other singlet molecules are restricted and untested. r²SCAN has no exact exchange, and usually puts barriers too low. Spin–orbit coupling is left out, but for the levels of free O, OH and halogen atoms, which are from separate first-order PBE0 runs in our DFT code.", "CCSD(T)": "On restricted Hartree–Fock orbitals with a frozen core, in def2-TZVPP, plus MP2's change on going to def2-QZVPP. It isn't extrapolated to a complete basis. Transition metals' outer s and p shells, and the d shells of Ga to Br and In to I, are correlated in these valence bases with no counterpoise correction, which overbinds their saddles and complexes (by up to 26 kJ/mol, or 39%, in a few tests in MP2).", "thermal_terms": "Ideal gases at 1 bar, of rigid rotors with unscaled harmonic vibrations, each in one conformer. The entropy of modes under about 100 cm⁻¹ is damped by Grimme's formula. All the methods share these terms.", "rates": "Transition-state theory from the free reactants over each saddle, with Eckart's tunnelling. That is in series with their meeting, as hard spheres 5 Å across, and with the products' parting, by detailed balance with such a meeting (or for a single product, with its falling apart at kT/h). They're forward rates, in the limit of high pressure, with any complex in a steady state. An error of 10 kJ/mol changes one eightfold at 300 °C. The shared entropies' error can be tenfold too, and isn't in the spread."}, "known_errors": ["Against measurements on small molecules, ωB97M-V missed three of our five marks. Its reaction enthalpies are off by 7 kJ/mol on average (8%) in 27 cases with no transition metal, which passed, and by 20 (24%) in 14 with one, which missed. Its 16 rates of abstraction are off threefold on average, which passed. Its 12 other rates are off twentyfold, and their changes between like cases by 106%, which missed. The worst are its only two of transition metals: Ti(NMe2)4 with NH3 is ten million times too slow, for no known reason, and Fe(CO)4 with H2, which changes spin, 20,000 times too fast. Its 20 activation energies are off by 7 kJ/mol (42%), which missed. In that order CCSD(T), which lacks that Ti case, is off by 6%, 16%, elevenfold, eightfold and 21%. Four more cases have no calculated rate. Nearly all the rates are of silanes and germanes, and none is of Mo, W, Ru, Rh or Ir, nor of an exchange between centres, a silylation, an addition to an oxo or a transfer of O.", "In 47 random cases with a rate, most of them small, a separate search from other random starts gave one over ten times higher in 1 (2%), by 300,000 times, and over ten times lower in 2.", "DFT refines only the potential's lowest saddle for a stage, unless that fails. "], "molecules": {"WBr4F": {"spin": "doublet", "reacting_bonds": ["W–Br 2.37 Å, order 1.25"], "charges_e": ["W +0.51"], "dipole_D": 0.65, "symmetry_number": 2}, "HF": {"spin": "singlet", "reacting_bonds": ["H–F 0.93 Å, order 0.97"], "dipole_D": 1.9, "symmetry_number": 1}, "WBr3F2": {"spin": "doublet", "reacting_bonds": ["W–F 1.82 Å, order 1.10"], "charges_e": ["W +0.62"], "dipole_D": 0.48, "symmetry_number": 2}, "HBr": {"spin": "singlet", "reacting_bonds": ["H–Br 1.42 Å, order 0.99"], "dipole_D": 0.95, "symmetry_number": 1}}, "reaction_enthalpy_at_298_K_kJ_mol": {"ωB97M-V": -21.2, "PW6B95-D3(BJ)": -8.3, "PBE0-D3(BJ)": -6.3, "r²SCAN-D4": -21.2, "CCSD(T)": -6.9, "range": "14.9 kJ/mol, 117% of their mean size", "signs": "agree"}, "of_which_zero_point_kJ_mol": -4.4, "reaction_entropy_at_298_K_J_mol_K": 5.3, "ωB97M-V_reaction_free_energy_at_1_bar_kJ_mol": {"100 °C": -23.4, "200 °C": -24.2, "300 °C": -25.0, "400 °C": -25.8}, "paths": [{"whole_spin": "doublet", "tries": 216, "path": "The lowest found. A lower one may exist.", "stages": [{"saddle_between": "the reactants' complex and the products' complex, by descents in DFT", "imaginary_mode_cm-1": "638i", "enthalpy_over_the_free_reactants_at_298_K_kJ_mol": {"ωB97M-V": 4.8, "PW6B95-D3(BJ)": 10.3, "PBE0-D3(BJ)": 8.8, "r²SCAN-D4": -7.7, "range": "18.0 kJ/mol, of values near zero", "signs": "differ"}, "of_which_zero_point_kJ_mol": -4.5, "entropy_at_298_K_J_mol_K": -142.5, "parting": ["W–Br 2.72 Å, order 0.49", "H–F 1.34 Å, order 0.26"], "forming": ["W–F 2.05 Å, order 0.58", "H–Br 1.58 Å, order 0.67"], "charge_on_the_first_reactants_atoms_e": 0.07, "spin_on_them": 0.96, "structure_Å": "W 0.00 0.00 0.00; Br -0.91 1.68 1.45; Br 1.43 -1.05 1.59; Br 1.68 1.41 -0.96; Br -2.11 0.61 -1.60; F 0.18 -1.26 -1.33; F -1.63 -1.15 0.48; H -2.29 -0.51 -0.50"}], "lowest_complexes_found": [{"what": "the products' complex", "enthalpy_over_the_free_reactants_at_298_K_kJ_mol": {"ωB97M-V": -58.3, "PW6B95-D3(BJ)": -44.1, "PBE0-D3(BJ)": -42.0, "r²SCAN-D4": -56.0, "range": "16.3 kJ/mol, 33% of their mean size", "signs": "agree"}, "entropy_at_298_K_J_mol_K": -130.1, "parting": ["W–Br 2.78 Å, order 0.36", "H–F 3.45 Å, order 0.00"], "forming": ["W–F 1.83 Å, order 1.09", "H–Br 1.43 Å, order 0.94"], "charge_on_the_first_reactants_atoms_e": 0.04, "spin_on_them": 1.0}, {"what": "the reactants' complex", "enthalpy_over_the_free_reactants_at_298_K_kJ_mol": {"ωB97M-V": -26.6, "PW6B95-D3(BJ)": -22.8, "PBE0-D3(BJ)": -20.0, "r²SCAN-D4": -28.6, "range": "8.6 kJ/mol, 35% of their mean size", "signs": "agree"}, "entropy_at_298_K_J_mol_K": -123.6, "parting": ["W–Br 2.50 Å, order 0.93", "H–F 0.95 Å, order 0.89"], "forming": ["W–F 2.42 Å, order 0.21", "H–Br 2.46 Å, order 0.06"], "charge_on_the_first_reactants_atoms_e": -0.12, "spin_on_them": 0.99}]}], "rates": {"°C": [100, 200, 300, 400], "log10_rate_constant_cm3_per_molecule_and_s": {"ωB97M-V": [-14.4, -14.1, -13.9, -13.7], "PW6B95-D3(BJ)": [-15.2, -14.7, -14.4, -14.2], "PBE0-D3(BJ)": [-15.0, -14.6, -14.3, -14.0], "r²SCAN-D4": [-12.8, -12.8, -12.8, -12.8], "range": [2.4, 1.9, 1.6, 1.4]}, "ωB97M-V_log10_chance_per_collision": [-5.1, -4.9, -4.7, -4.6], "ωB97M-V_limited_at_300_°C_by": "a saddle", "ωB97M-V_tunnelling_factor_at_the_highest_saddle": [1.3, 1.2, 1.1, 1.1]}, "doubts": ["An open 5d shell has strong spin–orbit coupling, which is left out, and can move these energies by tens of kJ/mol."], "run_times": ["search over shapes, conformers and spins, with the learned potential OrbMol-v2, 4 runs (2 to 6 atoms): 12 to 20 s each on 4 vCPUs (AMD EPYC, Intel Xeon).", "ωB97X-D3(BJ) relaxations and vibrations, and single points in four functionals, in PySCF, 2 runs (6 atoms): 3,993 to 4,605 s each on 16 vCPUs (AMD EPYC, Intel Xeon).", "ωB97X-D3(BJ) relaxations and vibrations, and single points in four functionals, in PySCF, 2 runs (2 atoms): 10 s each on 4 vCPUs (AMD EPYC).", "search for a reaction's path, with the learned potential OrbMol-v2, 2 runs (8 atoms): 147 to 333 s each on 16 vCPUs (AMD EPYC).", "ωB97X-D3(BJ) saddle search and vibrations, and single points in four functionals, in PySCF (8 atoms): 3,699 s on 16 vCPUs (AMD EPYC).", "ωB97X-D3(BJ) relaxation of a complex, its vibrations, and single points in four functionals, in PySCF, 2 runs (8 atoms): 1,960 to 2,846 s each on 16 vCPUs (AMD EPYC, Intel Xeon).", "CCSD(T) in a triple-zeta basis, and MP2 in that and a quadruple-zeta one, in PySCF, 2 runs (6 atoms): 7,903 to 9,126 s each on 32 vCPUs (AMD EPYC, Intel Xeon).", "CCSD(T) in a triple-zeta basis, and MP2 in that and a quadruple-zeta one, in PySCF, 2 runs (2 atoms): 4 to 6 s each on 4 vCPUs (AMD EPYC)."]}